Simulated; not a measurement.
{"formula": "TlAlP2O7", "space_group": "P2_1/c", "property": "orbital make-up of the electronic states", "method": {"name": "r²SCAN, with Löwdin's projections of the states", "program": "our DFT code", "known_error": "In our tests on 61 crystals, our DFT code and VASP agreed within 0.05 eV on a centre and 1 point on a share nine times in ten, but another choice of orbitals often changes a share by 10 to 60% of itself, and typically moves a centre by 0.1 eV, or by 0.3 for an early metal's d and 0.7 for a metal's p."}, "notes": ["Our DFT code projects the states on free atoms' orbitals, made orthogonal by Löwdin's method, and our own script averages over energy, so counts and shares are approximate.", "A shell's centre is the mean energy of the middle 80% of its filled states, over all its element's atoms, and its marks are the means around their 10% and 90% points. Its count includes its share of the bonds, so a formally empty shell has one too.", "What a shell has below the lowest energy that is counted, as in the 2s bands of N, O and F, is left out, so its count can be short.", "Energies are from the valence-band top, and states are counted down to −12 eV, or −17 for Tl 6s. A shell may have gaps between its marks, so its centre is a mean and needn't be a level. Weight in a distant band can pull a mark far out, and the centre too.", "The shares of the highest filled and the lowest empty state are means over any states that are degenerate with them. Those within 0.3 eV can differ, since a flatter band nearby can outweigh that state.", "The rest of the states lies in shells that aren't named, such as most elements' outer s, or in no orbital, as between the atoms.", "These states are calculated without spin–orbit coupling, which would split Tl 6p.", "The remaining notes are on the crystal's structure and ground state.", "The gap in r²SCAN is typically 20 to 30% too narrow, by our tests.", "With spin–orbit coupling a gap in r²SCAN is usually too narrow, so it needn't be nearer the real one than the gap without."], "caution": "The crystal's structure or ground state is in some doubt; see the notes after the results.", "structure": {"cell": {"a": 7.468, "b": 9.671, "c": 8.12, "beta": 106.16}, "sites": [["Tl", "4e", 0.186, 0.1928, 0.0472], ["Al", "4e", 0.2401, 0.5997, 0.2598], ["P", "4e", 0.1272, 0.5958, 0.8338], ["P", "4e", 0.4297, 0.6283, 0.6856], ["O", "4e", 0.024, 0.0014, 0.7723], ["O", "4e", 0.0918, 0.7417, 0.7612], ["O", "4e", 0.1526, 0.5884, 0.0224], ["O", "4e", 0.3203, 0.6025, 0.502], ["O", "4e", 0.3195, 0.5447, 0.8008], ["O", "4e", 0.3768, 0.0658, 0.7652], ["O", "4e", 0.4369, 0.7208, 0.2407]], "relaxed_in": "r²SCAN", "starting_structure": "a guess, made by putting other elements into another crystal's structure, and relaxing or resizing it with learned potentials"}, "values": {"filled_shells": {"Tl 6s": {"electrons_per_atom": 1.9, "centre_eV": -1.91, "lower_mark_eV": -4.5, "upper_mark_eV": -0.3}, "Tl 6p": {"electrons_per_atom": 0.4, "centre_eV": -2.86, "lower_mark_eV": -5.3, "upper_mark_eV": -1.1}, "Al 3p": {"electrons_per_atom": 0.8, "centre_eV": -5.64, "lower_mark_eV": -8.1, "upper_mark_eV": -2.7}, "P 3p": {"electrons_per_atom": 1.1, "centre_eV": -5.55, "lower_mark_eV": -8.5, "upper_mark_eV": -2.4}, "O 2p": {"electrons_per_atom": 5.0, "centre_eV": -3.05, "lower_mark_eV": -7.1, "upper_mark_eV": -0.6}}, "shares_within_0.3_eV_of_the_valence_band_top_percent": {"O 2p": 84, "Tl 6s": 13, "the rest": 2}, "shares_within_0.3_eV_of_the_conduction_band_bottom_percent": {"Tl 6p": 84, "O 2p": 7, "P 3p": 1, "the rest": 7}, "shares_of_the_highest_filled_state_percent": {"O 2p": 89, "Tl 6s": 9, "the rest": 1}, "shares_of_the_lowest_empty_state_percent": {"Tl 6p": 86, "O 2p": 6, "the rest": 8}}, "ground_state": {"method": "r²SCAN", "program": "our DFT code", "energy_above_hull_meV_per_atom": 0, "magnetic_order": "none"}, "notes_on_the_results": {"notes": ["The remaining notes are on the crystal's structure and ground state.", "The ground state's band edges weren't searched for again with spin–orbit coupling, so its gap with that may be too wide."]}, "run_times": {"this_property": ["Our DFT code, r²SCAN single point with density of states (44 atoms, 48 k-points, 336-point k-mesh for the density of states): 3.6 min on 16 vCPUs (Intel Xeon)."]}}